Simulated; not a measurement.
{"title": "Ordered monolayers of R–NH₂ (R = phenyl) on bare β-Ga₂O₃(010), rebuilt into ridges", "method": "Plane-wave PAW DFT in VASP 6.6.1, at 0 K with no vibrations. rev-vdW-DF2 relaxed the structures, and r²SCAN+rVV10, optB88-vdW and BEEF-vdW are single points on those. The three vdW-DFs use VASP's recommended PAW datasets at 500 eV, and r²SCAN+rVV10 harder ones at 600 eV. The single points have real-space projectors, a dipole correction and on a metal a finer mesh of k-points than the relaxations. Smearing is Gaussian, of 0.15 eV on a metal and otherwise 0.03, and energies are extrapolated to none. At each density, rigid molecules with extended chains were packed from random starts, the learned potential PET-MAD-S with D3 relaxed and varied the best of those, and DFT relaxed the lowest few. The free molecule is the lowest of up to four conformers, with its chain extended. A second search on the potential began from the lowest arrangements of the heads and their protons that it had found with ethyl tails.", "known_errors": "This kind of calculation missed our marks against measured monolayers, each of which was compared at its measured density, or else at the one with the lowest energy per molecule. For 33 layers the change of work function was off by 0.5 to 0.6 eV (69 to 87%, by the functional), mostly too negative, which is about as poor as guessing one value. Only 8 of those were measured from a clean face, and there rev-vdW-DF2 was off by 0.4 eV (56%). The tilts of 22 were off by 23° (109%), mostly too large. The thicknesses of 13 were off by 18%, and the densities of 18 by 19%, both mostly too small. The energies are unchecked. A second, harder search of 55 random layers found a packing over 0.1 eV lower for 3 of them, by up to 0.3 eV (16%). It moved their changes of work function, which depend strongly on the packing, by about 0.14 eV (12%) on average, and by up to 1.6 eV. Finer k-points moved 16 layers' energies by at most 0.02 eV (0.3% on average). The layer is a perfect crystal with at most three molecules in its cell, on a perfect face. So small a cell can space the heads unevenly, which overstates a layer's crowding. A real layer has disordered chains, domains and pinholes, and may rebuild the face, as thiolates do on Cu, Ag and Au by binding adatoms. The search started from the stated form of the head, with acidic protons free to move, so another form may be lower. No barrier to forming the layer, or to its falling apart, was calculated. The energies leave out the entropy that a gas loses on binding, and any solvent, so they don't by themselves say which density forms. ", "face": {"name": "bare β-Ga₂O₃(010), rebuilt into ridges", "made": "The slab was cut from the bulk crystal, with 6 planes, of which the lowest 2 are held. Its back is bare and relaxed. A wide search with a learned potential then found this form, in which a quarter of the top plane's Ga, each with two O, have moved on top of the rest, in rows, so that no Ga on that side has only three O. In rev-vdW-DF2, in our DFT code and a larger cell, it's 0.9 eV per nm² lower than the relaxed cut. It keeps the lattice constants of r²SCAN+rVV10, and was relaxed again in each layer's own cell.", "caveat": "A layer may bind the face as it was cut so much more strongly as to undo this form, which the search didn't try."}, "molecule": {"formula": "C₆H₇N", "smiles": "Nc1ccccc1", "R": "phenyl"}, "equation": "R–NH₂ → RNH₂*", "notation": "* marks what is on the face, and a negative energy is downhill from the clean face and the gas. A tilt is from the face's normal, and the thickness runs from the clean face's highest atom to each molecule's highest, both other than H, and is averaged over the cell's molecules. The change of work function is that of the vacuum level over the face, against that under the slab. It leaves out band bending.", "layers": [{"molecules_per_nm²": 4.37, "area_per_molecule_Å²": 22.9, "molecules_in_the_cell": 3, "k_points": "2×3", "energy_of_the_equation_per_molecule_eV": {"rev-vdW-DF2": -1.32, "r²SCAN+rVV10": -1.51, "optB88-vdW": -1.53, "BEEF-vdW": -0.93}, "energy_per_area_in_rev-vdW-DF2_eV_per_nm²": -5.8, "change_of_work_function_eV": {"rev-vdW-DF2": -1.96, "r²SCAN+rVV10": -1.99, "optB88-vdW": -1.97, "BEEF-vdW": -1.95}, "tilt_of_each_tail_degrees": [64, 36, 24], "thickness_Å": 3.9, "each_molecule's_bonds_to_the_face_Å": ["N–Ga 2.10", "N–Ga 2.17", "none"], "packings_relaxed_with_the_potential": 240, "DFT's_other_packings_above_it_eV_per_molecule": [0.02, 0.06, 0.13], "notes_on_the_results": {"doubts": ["Not every molecule has a bond to the face, going by distances."]}}, {"molecules_per_nm²": 2.91, "area_per_molecule_Å²": 34.4, "molecules_in_the_cell": 2, "k_points": "2×3", "energy_of_the_equation_per_molecule_eV": {"rev-vdW-DF2": -1.46, "r²SCAN+rVV10": -1.7, "optB88-vdW": -1.66, "BEEF-vdW": -1.03}, "energy_per_area_in_rev-vdW-DF2_eV_per_nm²": -4.2, "change_of_work_function_eV": {"rev-vdW-DF2": -2.14, "r²SCAN+rVV10": -2.17, "optB88-vdW": -2.15, "BEEF-vdW": -2.15}, "tilt_of_each_tail_degrees": [68, 38], "thickness_Å": 3.1, "each_molecule's_bonds_to_the_face_Å": ["N–Ga 2.10", "N–Ga 2.24"], "packings_relaxed_with_the_potential": 240, "DFT's_other_packings_above_it_eV_per_molecule": [0.0, 0.06]}, {"molecules_per_nm²": 1.46, "area_per_molecule_Å²": 68.7, "molecules_in_the_cell": 1, "k_points": "2×3", "energy_of_the_equation_per_molecule_eV": {"rev-vdW-DF2": -1.82, "r²SCAN+rVV10": -2.04, "optB88-vdW": -1.99, "BEEF-vdW": -1.57}, "energy_per_area_in_rev-vdW-DF2_eV_per_nm²": -2.7, "change_of_work_function_eV": {"rev-vdW-DF2": -1.72, "r²SCAN+rVV10": -1.74, "optB88-vdW": -1.72, "BEEF-vdW": -1.72}, "tilt_of_each_tail_degrees": [57], "thickness_Å": 2.6, "each_molecule's_bonds_to_the_face_Å": ["N–Ga 2.06"], "packings_relaxed_with_the_potential": 225, "DFT's_other_packings_above_it_eV_per_molecule": [0.05, 0.13]}], "between_the_densities": {"molecules_per_nm²_with_the_lowest_energy_per_molecule": {"rev-vdW-DF2": 1.46, "r²SCAN+rVV10": 1.46, "optB88-vdW": 1.46, "BEEF-vdW": 1.46}, "one_density_is_within_0.05_eV_of_the_lowest_in_every_method": true, "energy_of_each_added_molecule_eV": {"from 1.46 to 2.91 per nm²": {"rev-vdW-DF2": -1.1, "r²SCAN+rVV10": -1.4, "optB88-vdW": -1.3, "BEEF-vdW": -0.5}, "from 2.91 to 4.37 per nm²": {"rev-vdW-DF2": -1.0, "r²SCAN+rVV10": -1.1, "optB88-vdW": -1.3, "BEEF-vdW": -0.7}}, "note": "An added molecule's energy is a small difference between two layers, which magnifies their errors several times."}, "structure_of_one_layer": {"molecules_per_nm²": 2.91, "cell_Å": [[2.884, 11.854, 0.0], [-5.797, 0.0, 0.0], [0.0, 0.0, 36.0]], "atoms_Å": ["Ga -2.88 7.38 1.37 held", "Ga -0.05 4.48 1.37 held", "Ga 1.46 10.06 1.40 held", "Ga -4.38 1.80 1.40 held", "O -1.26 7.88 1.00 held", "O -1.66 3.98 1.00 held", "O 1.37 8.22 1.04 held", "O -4.30 3.64 1.04 held", "O -4.34 0.07 1.01 held", "O 1.42 11.79 1.01 held", "Ga -1.46 0.98 2.49 held", "Ga -1.47 10.88 2.49 held", "Ga -2.79 4.06 2.47 held", "Ga -0.13 7.80 2.47 held", "O 0.07 2.01 2.72 held", "O -2.99 9.85 2.72 held", "O -2.98 2.07 2.68 held", "O 0.05 9.79 2.68 held", "O 0.10 5.85 2.57 held", "O -3.03 6.01 2.57 held", "Ga -2.94 6.94 4.23", "Ga 0.00 4.90 4.20", "Ga 1.54 9.96 4.22", "Ga -4.44 1.89 4.22", "O -1.32 7.80 4.10", "O -1.64 4.07 4.11", "O 1.29 7.98 4.16", "O -4.22 3.88 4.15", "O -1.43 11.82 4.16", "O -1.48 0.04 4.16", "Ga -1.44 1.03 5.75", "Ga -1.46 10.84 5.76", "Ga -2.77 4.06 5.70", "Ga -0.18 7.80 5.66", "O 0.15 1.96 5.74", "O -3.01 2.04 5.66", "O 0.11 9.80 5.67", "O 0.04 5.90 5.73", "O -2.95 5.98 5.79", "Ga -2.89 6.95 7.40", "Ga -0.01 4.85 7.29", "Ga 1.46 9.97 7.13", "Ga -4.34 1.90 7.13", "O -1.35 8.00 7.22", "O -1.58 3.85 7.22", "O -1.43 11.82 7.35", "Ga -2.78 3.82 8.85", "Ga -2.85 0.02 8.63", "Ga -1.24 5.90 9.92", "Ga -0.09 8.04 8.72", "O -4.23 3.84 7.25", "O 0.17 6.03 8.66", "O -2.84 5.86 8.87", "O 1.38 8.04 7.31", "O -3.04 9.91 5.74", "O -1.43 0.04 7.34", "O -3.31 1.91 8.72", "O -1.38 4.07 10.15", "O 0.38 9.96 8.71", "O -0.86 7.64 10.38", "N 0.44 12.13 10.68", "C 1.38 11.21 11.28", "C 1.05 10.52 12.44", "C 1.96 9.60 12.98", "C 3.18 9.37 12.34", "C 3.50 10.08 11.18", "C 2.61 11.00 10.65", "H -0.46 12.14 11.19", "H 0.77 13.11 10.70", "H 0.08 10.69 12.92", "H 1.69 9.04 13.88", "H 3.88 8.63 12.72", "H 4.44 9.85 10.68", "H 2.84 11.53 9.71", "N -4.29 4.00 10.49", "C -4.13 3.19 11.65", "C -3.04 3.35 12.52", "C -2.90 2.51 13.62", "C -3.83 1.50 13.88", "C -4.92 1.34 13.01", "C -5.07 2.18 11.91", "H -5.28 3.93 10.15", "H -4.11 5.00 10.66", "H -2.29 4.11 12.30", "H -2.04 2.64 14.29", "H -3.72 0.84 14.74", "H -5.67 0.56 13.20", "H -5.93 2.10 11.24"]}, "run_times": ["rev-vdW-DF2 relaxation of a molecule in VASP, with the learned potential PET-MAD-S choosing the steps (14 atoms): 173 s on 32 vCPUs (AMD EPYC).", "single points of a molecule in VASP, in rev-vdW-DF2, optB88-vdW, BEEF-vdW (14 atoms): 214 s on 32 vCPUs (AMD EPYC).", "single points of a molecule in VASP, in r²SCAN+rVV10 (14 atoms): 139 s on 32 vCPUs (AMD EPYC).", "search over packings with the learned potential PET-MAD-S and D3, 36 runs (80 to 102 atoms): 244 to 696 s each on 32 vCPUs (AMD EPYC, Intel Xeon).", "rev-vdW-DF2 relaxation in VASP, with the learned potential PET-MAD-S choosing the steps, 14 runs (60 to 102 atoms): 333 to 1,732 s each on 32 vCPUs (AMD EPYC, Intel Xeon).", "single points in VASP, in rev-vdW-DF2, optB88-vdW, BEEF-vdW, 4 runs (60 to 102 atoms): 728 to 1,191 s each on 32 vCPUs (Intel Xeon).", "single points in VASP, in r²SCAN+rVV10, 4 runs (60 to 102 atoms): 2,328 to 3,201 s each on 32 vCPUs (AMD EPYC, Intel Xeon).", "single points in VASP, in rev-vdW-DF2, with spin, 3 runs (74 to 102 atoms): 402 to 538 s each on 32 vCPUs (AMD EPYC, Intel Xeon).", "search over packings with the learned potential PET-MAD-S and D3, 18 runs (70 to 74 atoms): 239 to 405 s each on 16 vCPUs (AMD EPYC, Intel Xeon)."]}